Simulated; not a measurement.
{"reaction": "ScCl3 + AlH3 → ScHCl2 + AlH2Cl", "what": "Exchange of ligands in the gas: Cl on Sc changes places with H on the Al of AlH3.", "about": "One reaction of two uncharged molecules in the gas. The first is a precursor for atomic layer or chemical vapour deposition, a fragment of one or the product of its earlier exchanges, and the other a co-reactant, etchant, by-product or radical that it may meet. Such reactions run where doses overlap, and are only analogues of those on a surface. The reaction was listed by rule, so the same pair may react faster in another way, and its molecules may never have been made. Each is taken as a monomer, though some, such as BH3 and many of Al's, dimerise. Formulas show which atoms are joined, and no multiple bonds.", "method": {"program": "PySCF 2.15.1, in Gaussian basis sets with density fitting. Elements beyond Kr have scalar-relativistic core potentials, and lighter ones no relativity.", "search": "The learned potential OrbMol-v2 searched each molecule's shapes, conformers and spins. It sought the path from random guesses with the bonds half made, and by drawing the free molecules together, and followed each saddle down on both sides. Isomers of one complex are taken to interconvert freely.", "structures": "The lowest few forms of each molecule and the lowest path's saddles were relaxed in ωB97X-D3(BJ), in def2-TZVP with def2-SVP on C and H. So were that path's intermediates, and the reactants' complex and the deepest one where the potential binds them by over 34 kJ/mol, in one whole spin. That functional also gave the harmonic vibrations (by finite differences), the dipoles, the Mayer bond orders and the Hirshfeld charges, whose free atoms are spherical, spin-restricted Hartree–Fock ones.", "energies": "Single points on those structures in def2-TZVPD, with no counterpoise correction. ωB97M-V is the main method, and each molecule has the spin that is lowest in it. Open shells are unrestricted, and so is a singlet saddle, pair's complex or molecule with a partly filled d shell, where ωB97X-D3(BJ) finds that lower. Those states were tested for stability only in that functional, from which the others start. The d⁰ molecules of Cr, Ru and Os were tested too, unless a doubt says otherwise, but are taken as open shells only where all four functionals prefer that by 8 kJ/mol or more, since exact exchange favours it. Other singlet molecules are restricted and untested. r²SCAN has no exact exchange, and usually puts barriers too low. Spin–orbit coupling is left out, but for the levels of free O, OH and halogen atoms, which are from separate first-order PBE0 runs in our DFT code.", "CCSD(T)": "On restricted Hartree–Fock orbitals with a frozen core, in def2-TZVPP, plus MP2's change on going to def2-QZVPP. It isn't extrapolated to a complete basis. Transition metals' outer s and p shells, and the d shells of Ga to Br and In to I, are correlated in these valence bases with no counterpoise correction, which overbinds their saddles and complexes (by up to 26 kJ/mol, or 39%, in a few tests in MP2).", "thermal_terms": "Ideal gases at 1 bar, of rigid rotors with unscaled harmonic vibrations, each in one conformer. The entropy of modes under about 100 cm⁻¹ is damped by Grimme's formula. All the methods share these terms.", "rates": "Transition-state theory from the free reactants over each saddle, with Eckart's tunnelling. That is in series with their meeting, as hard spheres 5 Å across, and with the products' parting, by detailed balance with such a meeting (or for a single product, with its falling apart at kT/h). They're forward rates, in the limit of high pressure, with any complex in a steady state. An error of 10 kJ/mol changes one eightfold at 300 °C. The shared entropies' error can be tenfold too, and isn't in the spread."}, "known_errors": ["Against measurements on small molecules, ωB97M-V missed three of our five marks. Its reaction enthalpies are off by 7 kJ/mol on average (8%) in 27 cases with no transition metal, which passed, and by 20 (24%) in 14 with one, which missed. Its 16 rates of abstraction are off threefold on average, which passed. Its 12 other rates are off twentyfold, and their changes between like cases by 106%, which missed. The worst are its only two of transition metals: Ti(NMe2)4 with NH3 is ten million times too slow, for no known reason, and Fe(CO)4 with H2, which changes spin, 20,000 times too fast. Its 20 activation energies are off by 7 kJ/mol (42%), which missed. In that order CCSD(T), which lacks that Ti case, is off by 6%, 16%, elevenfold, eightfold and 21%. Four more cases have no calculated rate. Nearly all the rates are of silanes and germanes, and none is of Mo, W, Ru, Rh or Ir, nor of an exchange between centres, a silylation, an addition to an oxo or a transfer of O.", "In 47 random cases with a rate, most of them small, a separate search from other random starts gave one over ten times higher in 1 (2%), by 300,000 times, and over ten times lower in 2.", "DFT refines only the potential's lowest saddle for a stage, unless that fails. "], "molecules": {"ScCl3": {"spin": "singlet", "reacting_bonds": ["Sc–Cl 2.27 Å, order 1.09"], "charges_e": ["Sc +0.70"], "dipole_D": 0.01, "symmetry_number": 6}, "AlH3": {"spin": "singlet", "reacting_bonds": ["Al–H 1.59 Å, order 0.95"], "charges_e": ["Al +0.49"], "dipole_D": 0.0, "symmetry_number": 6}, "ScHCl2": {"spin": "singlet", "reacting_bonds": ["Sc–H 1.79 Å, order 0.96"], "charges_e": ["Sc +0.71"], "dipole_D": 0.46, "symmetry_number": 2}, "AlH2Cl": {"spin": "singlet", "reacting_bonds": ["Al–Cl 2.10 Å, order 1.18"], "charges_e": ["Al +0.52"], "dipole_D": 1.3, "symmetry_number": 2}}, "reaction_enthalpy_at_298_K_kJ_mol": {"ωB97M-V": 51.3, "PW6B95-D3(BJ)": 58.6, "PBE0-D3(BJ)": 58.9, "r²SCAN-D4": 61.9, "CCSD(T)": 60.2, "range": "10.6 kJ/mol, 18% of their mean size", "signs": "agree"}, "of_which_zero_point_kJ_mol": -0.6, "reaction_entropy_at_298_K_J_mol_K": 24.9, "ωB97M-V_reaction_free_energy_at_1_bar_kJ_mol": {"100 °C": 41.6, "200 °C": 38.5, "300 °C": 35.2, "400 °C": 31.9}, "paths": [{"whole_spin": "singlet", "tries": 64, "path": "The lowest found. A lower one may exist.", "stages": [{"no_barrier": "On the potential the free reactants can fall together into an intermediate with both the old and the new bonds with no barrier. ωB97X-D3(BJ) single points at 23 places on that approach, from +0 to -180 kJ/mol over those molecules in their lowest spins, show none over 4 kJ/mol, though one between two of them wouldn't show, and that functional and basis tend to bind more than ωB97M-V does."}, {"no_barrier": "On the potential the free products can fall together into an intermediate with both the old and the new bonds with no barrier. ωB97X-D3(BJ) single points at 23 places on that approach, from +0 to -241 kJ/mol over those molecules in their lowest spins, show none over 4 kJ/mol, though one between two of them wouldn't show, and that functional and basis tend to bind more than ωB97M-V does."}], "lowest_complexes_found": [{"what": "an intermediate with both the old and the new bonds", "enthalpy_over_the_free_reactants_at_298_K_kJ_mol": {"ωB97M-V": -145.6, "PW6B95-D3(BJ)": -149.4, "PBE0-D3(BJ)": -151.2, "r²SCAN-D4": -151.5, "range": "5.9 kJ/mol, 4% of their mean size", "signs": "agree"}, "entropy_at_298_K_J_mol_K": -138.2, "parting": ["Sc–Cl 2.42 Å, order 0.64", "Al–H 1.70 Å, order 0.48"], "forming": ["Sc–H 1.94 Å, order 0.48", "Al–Cl 2.32 Å, order 0.58"], "other_bonds_between_the_two": ["Sc–Al 3.02 Å, order 0.21"], "charge_on_the_first_reactants_atoms_e": 0.03}]}], "rates": {"no_saddle": "The methods enter only by the reaction's free energy, so their agreement says nothing of the rate's error.", "°C": [100, 200, 300, 400], "log10_rate_constant_cm3_per_molecule_and_s": {"ωB97M-V": [-15.3, -13.7, -12.6, -11.8], "PW6B95-D3(BJ)": [-16.3, -14.5, -13.2, -12.4], "PBE0-D3(BJ)": [-16.4, -14.5, -13.3, -12.4], "r²SCAN-D4": [-16.8, -14.8, -13.6, -12.6], "CCSD(T)": [-16.5, -14.6, -13.4, -12.5], "range": [1.5, 1.1, 1.0, 0.8]}, "ωB97M-V_log10_chance_per_collision": [-5.9, -4.4, -3.3, -2.6], "ωB97M-V_limited_at_300_°C_by": "the products' parting, so this is only a ceiling, and the need to line up can make the real rate far lower"}, "doubts": ["Some of these results are doubtful; see the notes after them."], "notes_on_the_results": {"doubts": ["At 100 °C and 1 bar a complex's free energy in ωB97M-V is 94 kJ/mol under both the free reactants' and the products'. So once collisions have cooled it the pair can be held there, and the products may come far more slowly than this rate, which counts only free reactants."]}, "run_times": ["search over shapes, conformers and spins, with the learned potential OrbMol-v2, 4 runs (4 atoms): 12 to 14 s each on 4 vCPUs (AMD EPYC, Intel Xeon).", "ωB97X-D3(BJ) relaxations and vibrations, and single points in four functionals, in PySCF (4 atoms): 77 s on 8 vCPUs (AMD EPYC).", "ωB97X-D3(BJ) relaxations and vibrations, and single points in four functionals, in PySCF, 3 runs (4 atoms): 15 to 59 s each on 4 vCPUs (AMD EPYC).", "search for a reaction's path, with the learned potential OrbMol-v2 (8 atoms): 120 s on 16 vCPUs (AMD EPYC).", "ωB97X-D3(BJ) single points along a path, in PySCF, 2 runs (8 atoms): 144 to 154 s each on 8 vCPUs (Intel Xeon).", "ωB97X-D3(BJ) relaxation of a complex, its vibrations, and single points in four functionals, in PySCF (8 atoms): 366 s on 8 vCPUs (AMD EPYC).", "CCSD(T) in a triple-zeta basis, and MP2 in that and a quadruple-zeta one, in PySCF (4 atoms): 182 s on 8 vCPUs (AMD EPYC).", "CCSD(T) in a triple-zeta basis, and MP2 in that and a quadruple-zeta one, in PySCF, 3 runs (4 atoms): 7 to 91 s each on 4 vCPUs (AMD EPYC)."]}